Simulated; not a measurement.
{"material": "Pm-3m YPt₃(100) on C2/c V₂Se₉(110)", "family": "metals on semiconductors and insulators", "design": {"substrate": "V2Se9", "film": "YPt3", "fit": 1}, "method": "One abrupt interface between two stoichiometric slabs in vacuum, at 0 K, with the film strained to the substrate. Indices are on the axes of each space group's standard setting. Each crystal was relaxed beforehand in r²SCAN+rVV10 in VASP. The learned potential PET-MAD ranked its faces and endings, and with D3 chose the arrangement, and but for magnetic metals and some other magnets set the film's thinning and inner displacements and each slab's far face, which DFT holds as they are. r²SCAN+rVV10 in our DFT code (PAW, 480 eV, dipole correction) relaxed up to 6 Å on each side of the interface, and the same atoms of each slab alone, for up to three pairs of endings. The values are those of the pair with the highest work of separation less the cost of its two cuts, which is the potential's less what the bare slabs gain in DFT. Band edges are those of the unstrained bulk crystals in HSE06, plus any spin–orbit shift from r²SCAN in VASP, lined up by the atoms' potentials in each slab's middle, and followed to the interface along any field there.", "check_against_measurements": {"summary": "The barriers were compared with published measurements on 249 pairs, whatever face was measured and with a pair's two barriers related by its measured gap, and were 0.45 eV off for electrons and 0.53 for holes (root mean square), with the largest misses on wide gaps. Their differences between two substrates under one metal beat predicting none, though for electrons only narrowly without the gaps of over 5 eV, but those between two metals on one substrate didn't: they were 0.44 eV off against 0.38, though 70% of those measured at 0.2 eV or more had the right sign. The works were compared with those of 62 pairs, mostly from liquid drops on ceramics or glass and then raised by 28% (the median by which the solid metals' calculated surface energies exceed their liquids' measured surface tensions), and were 0.76 J/m² too high on average, most of all on nitrides, SiC and diamond, and their differences were worse than predicting none (1.04 against 0.54 J/m²). The dipole is unchecked. Where two metals' barriers were calculated to differ by 0.65 eV or more, the measured difference was typically a third of that, so a ranking of metals is the calculation's, and may not hold in real contacts. The 25 electron barriers that were calculated at 0.6 eV or less, with 1.5 eV or more for holes, were 0.5 eV too low on average. About a fifth of the library was added after this comparison: most of its magnets, ordered alloys and semimetals, every crystal of over 24 atoms, and those with Pr, Nd or a noble gas. Eleven electron barriers with those metals, seven of them Cr's, were then 0.77 eV off, or 0.43 without Cr on BN, which was 2.2 eV too low. Three more were stopped unfinished.", "properties": {"electron barrier": {"bar": "missed, with an error in a change of substrate of 0.63 eV, against a bar of 0.40 and 1.31 for predicting no change", "least_change_taken_as_resolved": "0.65 eV"}, "hole barrier": {"bar": "missed, with an error in a change of substrate of 0.80 eV, against a bar of 0.40 and 1.71 for predicting no change", "least_change_taken_as_resolved": "0.8 eV"}}, "failed": {"a barrier's change between two metals on one substrate": "an error of 0.44 eV, against a bar of 0.40 and 0.38 for predicting no change", "work of separation": "an error in a change of 1.04 J/m², against a bar of 0.45 and 0.54 for predicting no change"}}, "known_limit": "Against measurements of liquid metals on crystals with a gap, this method's works of separation did worse than predicting no change. They are those of ideal, clean faces, and can be many times the measured ones, above all on diamond, SiC and nitrides.", "warnings": ["Nothing tests how far the two crystals would react in time, or whether this interface could be grown. Other faces, endings or oxygen contents can give very different values."], "caution": "Some of these results are doubtful; see the notes after them.", "substrate": {"formula": "V2Se9", "space_group": "C2/c", "lattice_lengths_A": [10.542, 12.554, 8.15], "face": "(110)", "cells_in_the_ending": 1, "outer_planes_before_relaxing": "Se, Se at 0.7 Å, VSe at 1.1 Å, Se₄ at 2.4 Å (the cut goes through a plane of Se₂, and leaves it partly filled, with Se)", "on_the_relaxed_bare_face": "each element's outermost atom lies at a depth of 0.0 Å for Se and 1.7 Å for V", "hse06_gap_eV": 1.53, "r2scan_rvv10_gap_without_spin_orbit_coupling_eV": 0.8, "spin_orbit_coupling_included": true, "bare_ionisation_energy_eV": 5.75, "bare_electron_affinity_eV": 4.22}, "film": {"formula": "YPt3", "space_group": "Pm-3m", "lattice_lengths_A": [4.088, 4.088, 4.088], "face": "(100)", "cells_in_the_ending": 1, "outer_planes_before_relaxing": "Pt₂, YPt at 2.0 Å", "on_the_relaxed_bare_face": "each element's outermost atom lies at a depth of 0.0 Å for Pt and 1.9 Å for Y", "note": "The lattice lengths are the unstrained crystal's, and the bare levels the strained film's.", "bare_work_function_eV": 5.35}, "fit": "4 cells of YPt₃(100) on 1 of V₂Se₉(110), with [001] along [001], in 66.6 Å² and 114 atoms; the film is strained by +3.3% and −3.5% in the plane and +0.2% along its normal", "values": {"electron_barrier_eV": 0.82, "hole_barrier_eV": 0.71, "work_of_separation_J_per_m2": 2.15, "shortest_distance_across_A": 2.45, "interface_dipole_eV": 0.31}, "standard_errors": {}, "definitions": {"electron_barrier_eV": "The substrate's conduction edge less the Fermi level.", "hole_barrier_eV": "The Fermi level less the substrate's valence edge.", "work_of_separation_J_per_m2": "The energy to part the interface into two relaxed slabs, with the film still strained.", "shortest_distance_across_A": "The shortest distance between an atom of the substrate and one of the film.", "interface_dipole_eV": "How far joining raises the film's levels against the substrate's, from where a common vacuum level puts them."}, "search": ["the learned potential PET-MAD, with D3's dispersion, relaxed 32 placings of 2 pairs of endings, and has a work of separation of 2.13 J/m² for this one", "V₂Se₉ ends, before relaxing and in one cell of its face, in Se, Se at 0.7 Å, VSe at 1.1 Å, Se₄ at 2.4 Å (the cut goes through a plane of Se₂, and leaves it partly filled, with Se)", "YPt₃ ends, before relaxing and in one cell of its face, in Pt₂, YPt at 2.0 Å"], "other_endings": ["in the same DFT with YPt₃ ending in YPt, Pt₂ at 2.0 Å, which ranks 0.21 J/m² behind: electron barrier 0.89 eV, hole barrier 0.65 eV, dipole −1.15 eV and work of separation 1.94 J/m², with a bare work function of 3.96 eV for YPt₃ and Pt–Se nearest across (its joined cell's furthest atom, of Se, moved 1.01 Å; less sure, for states deep in a bare slab's gap and the start of a reaction or of mixing)"], "bonding": "shortest distance across 2.45 Å (Pt–Se, the film's atom first); contacts within 1.17 times their covalent radii and 0.7 Å of both atoms' shortest: Pt–Se 18.0 per nm² at 2.45–2.65 Å, Pt–V 6.0 per nm² at 2.50–3.11 Å", "structure": {"cell_A": [[8.15, 0.0, 0.0], [-0.555, 8.178, 0.0], [0.0, 0.0, 50.4]], "symbols": "Se Se V Se Se Se Se Se V Se Se Se Se V Se Se Se Se Se V Se Se Se Se V Se Se Se Se Se V Se Se Se Se V Se Se Se Se Se V Se Se Se Se V Se Se Se Se Se V Se Se Se Se V Se Se Se Se Se V Se Se Y Pt Pt Pt Y Pt Pt Pt Y Pt Pt Pt Y Pt Pt Pt Y Pt Pt Pt Y Pt Pt Pt Y Pt Pt Pt Y Pt Pt Pt Y Pt Pt Pt Y Pt Pt Pt Y Pt Pt Pt Y Pt Pt Pt", "substrate_atoms": 66, "positions_from_the_learned_potential_A": [[5.01, 5.8, 7.41], [3.11, 3.16, 8.25], [5.43, 4.1, 9.07], [7.03, 5.81, 8.51], [1.71, 4.21, 9.82], [5.54, 1.68, 9.4], [2.64, 7.87, 9.99], [1.18, 0.81, 9.96], [3.16, 2.19, 10.59], [7.37, 3.02, 10.22], [4.41, 4.62, 11.03], [0.35, 6.11, 12.08], [6.15, 7.09, 12.09], [2.14, 0.2, 12.2], [4.25, 1.51, 12.74], [2.25, 2.63, 12.9], [7.84, 0.73, 13.05], [2.79, 6.32, 13.05], [6.31, 4.3, 14.22], [7.31, 6.61, 14.32], [1.61, 7.54, 14.68], [0.14, 4.53, 15.37], [5.24, 7.46, 15.46], [3.77, 4.44, 16.15], [6.21, 5.37, 16.51], [7.22, 7.68, 16.61], [2.58, 5.66, 17.78], [6.24, 3.07, 17.78], [3.7, 1.15, 17.99], [1.72, 2.32, 18.01], [3.79, 3.6, 18.64], [7.42, 4.9, 18.69], [5.0, 5.89, 18.75], [0.93, 7.55, 20.13], [7.21, 0.36, 20.19], [2.69, 1.66, 20.24], [4.77, 2.94, 20.87], [2.79, 4.11, 20.89], [0.25, 2.19, 21.09], [3.35, 7.78, 21.1], [6.86, 5.75, 22.26], [-0.28, 8.07, 22.37], [2.72, 0.82, 22.73], [0.69, 5.98, 23.41], [6.35, 0.74, 23.51], [4.32, 5.9, 24.19], [6.77, 6.83, 24.56], [0.18, 0.96, 24.66], [3.13, 7.15, 25.76], [6.79, 4.54, 25.84], [4.19, 2.61, 26.08], [2.21, 3.76, 26.1], [4.33, 5.07, 26.63], [-0.25, 6.37, 26.8], [5.57, 7.35, 26.77], [2.21, 0.85, 28.61], [7.43, 2.04, 28.64], [3.19, 3.21, 28.34], [5.25, 4.46, 28.94], [3.29, 5.67, 28.77], [0.71, 3.82, 29.17], [4.49, 1.22, 29.13], [7.06, 7.77, 30.92], [0.81, 1.75, 30.57], [3.0, 3.21, 31.19], [2.89, 7.36, 31.28], [4.92, 5.36, 42.99], [7.1, 3.31, 42.67], [6.96, 5.36, 40.79], [5.06, 3.31, 40.79], [4.92, 5.36, 38.73], [7.1, 3.31, 38.71], [6.97, 5.35, 36.71], [5.07, 3.3, 36.7], [4.93, 5.35, 34.68], [7.08, 3.32, 34.59], [6.97, 5.35, 32.67], [5.09, 3.33, 32.65], [0.85, 5.36, 42.99], [3.02, 3.31, 42.67], [2.89, 5.36, 40.79], [0.99, 3.31, 40.79], [0.85, 5.36, 38.73], [3.03, 3.31, 38.71], [2.88, 5.37, 36.69], [0.98, 3.3, 36.67], [0.83, 5.38, 34.69], [3.01, 3.31, 34.67], [2.91, 5.33, 32.65], [0.83, 3.44, 32.5], [5.2, 1.27, 42.99], [6.82, 7.4, 42.67], [7.24, 1.27, 40.79], [4.79, 7.4, 40.79], [5.2, 1.27, 38.73], [6.82, 7.4, 38.71], [7.25, 1.26, 36.67], [4.78, 7.41, 36.69], [5.21, 1.26, 34.68], [6.83, 7.41, 34.65], [7.14, 1.5, 32.42], [4.93, 7.38, 32.61], [1.13, 1.27, 42.99], [2.75, 7.4, 42.67], [3.16, 1.27, 40.79], [0.71, 7.4, 40.79], [1.13, 1.27, 38.73], [2.75, 7.4, 38.71], [3.14, 1.27, 36.67], [0.7, 7.43, 36.68], [1.07, 1.3, 34.56], [2.73, 7.41, 34.64], [3.19, 1.23, 32.62], [0.72, 7.35, 32.53]], "relaxed_positions_A": [[5.01, 5.8, 7.41], [3.11, 3.16, 8.25], [5.43, 4.1, 9.07], [7.03, 5.81, 8.51], [1.71, 4.21, 9.82], [5.54, 1.68, 9.4], [2.64, 7.87, 9.99], [1.18, 0.81, 9.96], [3.16, 2.19, 10.59], [7.37, 3.02, 10.22], [4.41, 4.62, 11.03], [0.35, 6.11, 12.08], [6.15, 7.09, 12.09], [2.14, 0.2, 12.2], [4.25, 1.51, 12.74], [2.25, 2.63, 12.9], [7.84, 0.73, 13.05], [2.79, 6.32, 13.05], [6.31, 4.3, 14.22], [7.31, 6.61, 14.32], [1.61, 7.54, 14.68], [0.14, 4.53, 15.37], [5.24, 7.46, 15.46], [3.77, 4.44, 16.15], [6.21, 5.37, 16.51], [7.22, 7.68, 16.61], [2.58, 5.66, 17.78], [6.24, 3.07, 17.78], [3.7, 1.15, 17.99], [1.72, 2.32, 18.01], [3.79, 3.6, 18.64], [7.42, 4.9, 18.69], [5.0, 5.89, 18.75], [0.93, 7.55, 20.13], [7.21, 0.36, 20.19], [2.69, 1.66, 20.24], [4.77, 2.94, 20.87], [2.79, 4.11, 20.89], [0.25, 2.19, 21.09], [3.35, 7.78, 21.1], [6.86, 5.75, 22.26], [-0.28, 8.07, 22.37], [2.72, 0.82, 22.73], [0.69, 5.98, 23.41], [6.35, 0.74, 23.51], [4.32, 5.9, 24.19], [6.77, 6.83, 24.56], [0.18, 0.96, 24.66], [3.14, 7.16, 25.78], [6.79, 4.52, 25.87], [4.12, 2.63, 26.12], [2.17, 3.82, 26.11], [4.32, 5.09, 26.65], [-0.2, 6.37, 26.76], [5.57, 7.36, 26.77], [2.13, 0.85, 28.63], [7.42, 1.96, 28.84], [3.17, 3.22, 28.36], [5.23, 4.49, 28.96], [3.27, 5.7, 28.77], [0.72, 3.74, 29.33], [4.41, 1.23, 29.11], [6.96, 7.53, 31.17], [0.77, 1.63, 30.75], [3.23, 3.4, 31.33], [2.89, 7.45, 31.34], [5.0, 5.44, 43.09], [7.18, 3.39, 42.77], [7.04, 5.44, 40.89], [5.14, 3.39, 40.89], [5.0, 5.44, 38.83], [7.18, 3.39, 38.81], [7.04, 5.43, 36.79], [5.14, 3.39, 36.79], [5.03, 5.42, 34.74], [7.18, 3.37, 34.7], [7.08, 5.39, 32.72], [5.24, 3.35, 32.74], [0.93, 5.44, 43.09], [3.1, 3.39, 42.77], [2.96, 5.44, 40.89], [1.07, 3.39, 40.89], [0.93, 5.44, 38.83], [3.1, 3.39, 38.81], [2.97, 5.44, 36.78], [1.06, 3.4, 36.77], [0.89, 5.45, 34.76], [3.09, 3.41, 34.78], [2.94, 5.43, 32.76], [0.99, 3.37, 32.6], [5.28, 1.35, 43.09], [6.9, 7.48, 42.77], [7.32, 1.35, 40.89], [4.86, 7.48, 40.89], [5.28, 1.35, 38.83], [6.9, 7.48, 38.81], [7.31, 1.36, 36.78], [4.86, 7.48, 36.78], [5.25, 1.36, 34.78], [6.89, 7.5, 34.76], [7.29, 1.43, 32.64], [4.91, 7.5, 32.74], [1.2, 1.35, 43.09], [2.82, 7.48, 42.77], [3.24, 1.35, 40.89], [0.79, 7.48, 40.89], [1.2, 1.35, 38.83], [2.83, 7.48, 38.81], [3.23, 1.35, 36.78], [0.79, 7.49, 36.77], [1.18, 1.37, 34.73], [2.81, 7.48, 34.73], [3.18, 1.36, 32.69], [0.77, 7.51, 32.67]], "largest_force_eV_per_A": 0.074}, "notes_on_the_results": {"warnings": ["The slab of V₂Se₉ carries a field, by which its levels are put 0.13 eV lower at the interface than in its middle. The values are less sure for that.", "Alone, the slab of V₂Se₉ has states deep in its gap, as a face that isn't fully reconstructed does. Its bare levels, the dipole and the work may therefore be far from a real surface's, and so may the line-up where the crystals hardly bond.", "The joined cell has rearranged, moving an atom of Se in V₂Se₉ by 1.7 Å, and another search could end elsewhere.", "The crystals have begun to react or mix, and the values include that. These atoms have lost at least half of their shortest bonds to their own crystal, and are bonded to the other: 1 Se of V₂Se₉ (from Se to Pt) and 2 Se of V₂Se₉ (from V to Pt)."]}, "run_times": ["structure search with the learned potential PET-MAD and D3 (114 atoms): 283 s on 16 vCPUs (Intel Xeon).", "r²SCAN+rVV10 potentials and edges of a bulk crystal in our DFT code (22 atoms): 25 s on 16 vCPUs (Intel Xeon).", "HSE06 band edges of a bulk crystal in our DFT code (22 atoms): 12 s on 60 vCPUs (AMD EPYC).", "r²SCAN+rVV10 relaxation of a slab in our DFT code, 5 runs (48 to 114 atoms): 73 to 416 s each on 16 vCPUs (AMD EPYC, Intel Xeon).", "r²SCAN+rVV10 single point of a slab in our DFT code, 5 runs (48 to 114 atoms): 24 to 394 s each on 16 vCPUs (AMD EPYC, Intel Xeon)."]}